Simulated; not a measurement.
{"film": "amorphous In–Zn oxide (In:Zn = 1:3)", "defect": "one H in an oxygen vacancy", "series": "Single H atoms in oxygen vacancies in amorphous In–Zn oxide (In:Zn = 1:3), from site to site", "method": "Plane-wave PAW DFT in our DFT code, at the one k-point (¼, ¼, ¼) and at the film's own fixed lattice. r²SCAN found the structures, with the middle of a smooth cutoff at 330 eV in the searches and then at 540 eV. HSE06, DD-PBE0 and HISS are single points at those structures, at 510 eV. DD-PBE0 has 1/ε∞ = 0.252 of exact exchange, by the film's calculated ε∞, and HISS is a double range-separated hybrid. An even number of electrons was relaxed without spin, and then tested for a lower magnetic state in r²SCAN, but in the hybrids only at saddles with a narrow gap. \"HSE06, relaxed\" is no single point, but has each structure converged again in HSE06. At each charge DFT relaxed starting structures about the site, and for a full shell that stayed there a learned potential proposed more. The lowest form at the site was taken, which needn't be the lowest in the cell. Where hops were searched, it then settled, step by step, into any lower minimum that it reaches with its electrons kept, either over less than 0.2 eV or, if that minimum is no hop away, by a way no higher than its lowest hop. Values are for the settled form unless they say otherwise. Only forms with the H on metal were searched, and a hydroxyl beside trapped electrons may lie lower. Further electrons count as the defect's if a metal within 4.2 Å of the H has a good share of them, so their trap may be a new bond beside it. Some starts at −1 moved metals or an O by 1 to 3 Å to make room for one, and how fast such a form arises is unknown. The learned potential followed up only the first round of those starts, and only where that gave a new or lower form. A hop moves an O or H by over 1.5 Å to another site, or changes what an H is bonded to. It keeps any trapped electrons at every minimum and saddle on its way, and in r²SCAN has a barrier back of at least 0.15 eV. Its barrier is r²SCAN's highest saddle over the start, with no zero-point energy or correction for images. Where it has several, those within 0.1 eV of that one were tested too, and some lower ones, as where its prefactor is large. Its rate adds the waiting time over any of them that lengthens the wait by a quarter or more in some method. An untested one may still be the slowest. A rate is along that one way, and counts no time in any minimum but the start. A hop's end may fall further. A single hop may be undone, so these aren't the activation energies of diffusion. Climbing-image nudged elastic bands (NEBs) ran towards the likeliest neighbouring minima. A saddle was sought at each hump, and any that converged was relaxed down both sides, until saddles, or NEBs with no hump, joined the two ends, or a few rounds had run. The lowest hops found are given, with each sort of end in turn. Rates are from harmonic transition-state theory with quantum modes and no thermal expansion, times Skodje and Truhlar's tunnelling factor for a parabolic barrier. A prefactor is one saddle's rate divided by exp(−barrier/kT), so it includes the zero-point energy, which the barrier leaves out. Every method's rate has r²SCAN's prefactor, in which any other mode within 15 cm⁻¹ of zero counts as 15. The modes are the whole cell's, at the lower cutoff. Structures and charges are r²SCAN's. In, Ga and Zn count as bonded to O within 2.65, 2.35 and 2.5 Å, and to H within 2.45, 2.2 and 2.25. A bond to O is broken or made if it passes that by 0.15 Å on both sides. Coordinates are in Å from the O, the vacant site, the H or the middle of two H.", "film's_making": "The film is modelled by 7 cubic, periodic and stoichiometric cells of 153 atoms, with no surface and no hydrogen of their own. A learned potential cooled each from a melt, at 30 K/ps from 1,900 to 700 K, at no pressure. Most compositions were cooled more slowly, but those like this one then tend to crystallise. 3 more of this film's cells were dropped for beginning to crystallise. r²SCAN relaxed the cells to zero pressure, though a cube keeps a shear stress of about 1 GPa, and aged them: it put a vacancy (neutral, and +2) or a proton at each O, or a hydride beside each metal atom, relaxed, undid that and relaxed again, and kept any form that was over 0.04 eV lower with no O–O or metal–metal bond. A wider search can still find lower ones. A sputtered or ALD film isn't made so, and its structure may differ.", "known_errors": "At 34 sites r²SCAN's search was repeated with twice the effort and another seed. Of their 50 lowest barriers, 37 stayed within 0.05 eV. The rest moved by a median of 24%, and three several-fold, mostly as the defect began in another form. At the full cutoff and with opposite finite differences, 12 hops' r²SCAN prefactors moved by 0.08 of a decade (root mean square; 20%), but the harmonic approximation itself wasn't tested. Converged again in cells eight times as large, in r²SCAN at the lower cutoff, 61 barriers moved by 0.10 eV (root mean square; 12% of their mean), and most where the defect rearranges the film widely. Nine more had saddles whose filled level lay over r²SCAN's conduction edge or within 0.3 eV of it, and at least four of those ionised. Even with their electrons kept at the defect, the nine fell by 25% on average (17% in HSE06 at those structures), and two by over 75%. At the same structures, 31 r²SCAN barriers differed in VASP by 0.05 eV (root mean square; 6%). Against the RPA at the same structures, 36 barriers of defects with H were on average 12% lower in r²SCAN, and 7 to 8% in HSE06 and DD-PBE0, while HISS's scattered by 12%. For 24 of bare vacancies, the root mean square difference was 5% in HSE06 and DD-PBE0, 10% in r²SCAN and 14% in HISS.", "lab_check": "We found no measured barrier or rate that is known to be this defect's, so these values are unchecked. Models of films' anneals and transistors' drift that were built on like calculations have missed their tests against measurements.", "cell": {"atoms": "In18 Zn54 O81", "side_Å": 12.39, "film's_density_g/cm³": 6.03}, "site": "cell 3, site 134 (InZn3), an O that was chosen at random, apart from its cell's others", "charges": [{"charge": "+1", "start": {"vacant_O_site_in_the_perfect_film": {"its_metals_(and_how_many_O_each_has)": "Zn at 1.95 Å (3 O), Zn at 1.99 Å (4 O), Zn at 2.04 Å (4 O), In at 2.08 Å (5 O)", "Bader_charge_e": -1.26, "electron's_potential_energy_over_the_mean_at_O_eV": -0.23}, "hydrogen_is": "H on metal", "hydrogen": [{"nearest_O_Å": 2.629, "its_metals": "Zn at 1.74 Å (3 O), In at 1.86 Å (4 O)", "Bader_charge_e": -0.44}]}, "search": "48 relaxations at neighbouring places, 18 NEBs and 21 saddles", "hops": [{"hop": "from H on metal to a hydroxyl", "saddles_on_the_way": 1, "H_moves_Å": [1.95], "film's_change": {"furthest_move": "In by 0.70 Å", "move_over_0.5_Å": "1 In", "bonds_broken": "1 In–O", "bonds_made": "1 In–O"}, "saddle": {"its_unstable_mode_moves_most": "H", "hydrogen": [{"nearest_O_Å": 1.487, "its_metals": "Zn at 1.93 Å (3 O), In at 1.99 Å (4 O)", "Bader_charge_e": -0.11}], "atoms_within_3.5_Å_of_the_moving_H_xyz": "H 0.00 0.00 0.00; O -1.41 0.46 -0.03; Zn 1.64 0.42 -0.92; In 0.55 -0.90 1.68; Zn -1.16 2.08 -1.08; Zn -2.41 -0.71 -1.34; O 1.03 0.83 2.90; O 3.03 0.99 0.40; O 1.46 2.22 -1.81; O -1.21 -1.13 2.87; O -1.61 1.10 -2.68; O 0.46 -3.05 1.32; O 2.40 -0.93 -2.16; O -2.42 -2.37 -0.10; In -2.82 1.54 1.23; Zn 1.65 -2.57 -1.69", "imaginary_wavenumber_cm⁻¹": 1181}, "end": {"hydrogen_is": "a hydroxyl", "hydrogen": [{"nearest_O_Å": 0.979, "next_O_Å": 2.92, "between_those_O_Å": 3.36, "nearest_O's_metals": "Zn at 1.98 Å (4 O), Zn at 2.08 Å (5 O), In at 2.19 Å (5 O)", "Bader_charge_e": 0.5}], "trapped_electrons": {"of_the_highest_filled_level": "In with 4 O has 17% (and gains 0.70 e), Zn with 3 O has 13% (and gains 0.32 e)", "closest_of_those_metals": "In–Zn at 2.96 Å, against 3.57 in the perfect film"}}, "end_over_the_start_eV": {"r²SCAN": 0.05, "HSE06": -0.1, "DD-PBE0": -0.09, "HISS": -0.02, "HSE06, relaxed": -0.09}, "barrier_eV": {"r²SCAN": 0.87, "HSE06": 0.87, "DD-PBE0": 0.88, "HISS": 1.03, "HSE06, relaxed": 0.87}, "barrier's_range_across_methods": {"eV": 0.16, "percent_of_their_mean": 17}, "zero-point_change_eV": -0.06, "rates": {"100 °C": {"prefactor_THz": 58.0, "log10_of_the_rate_per_second": {"r²SCAN": 2.0, "HSE06": 2.0, "DD-PBE0": 1.8, "HISS": -0.1, "HSE06, relaxed": 2.0}, "range_in_decades": 2.1, "H's_rate_over_D's": 3.4}, "250 °C": {"prefactor_THz": 22.0, "log10_of_the_rate_per_second": {"r²SCAN": 4.9, "HSE06": 4.9, "DD-PBE0": 4.8, "HISS": 3.5, "HSE06, relaxed": 5.0}, "range_in_decades": 1.5, "H's_rate_over_D's": 2.1}, "400 °C": {"prefactor_THz": 16.0, "log10_of_the_rate_per_second": {"r²SCAN": 6.7, "HSE06": 6.7, "DD-PBE0": 6.6, "HISS": 5.5, "HSE06, relaxed": 6.7}, "range_in_decades": 1.2, "H's_rate_over_D's": 1.8}}}, {"hop": "from H on metal to a hydroxyl", "saddles_on_the_way": 2, "H_moves_Å": [2.24], "film's_change": {"furthest_move": "Zn by 1.17 Å", "move_over_0.5_Å": "2 Zn and 1 O", "bonds_broken": "2 In–O and 1 Zn–O", "bonds_made": "1 Zn–O"}, "saddle": {"its_unstable_mode_moves_most": "H", "hydrogen": [{"nearest_O_Å": 1.451, "its_metals": "In at 1.94 Å (3 O), Zn at 2.08 Å (3 O)", "Bader_charge_e": -0.09}], "atoms_within_3.5_Å_of_the_moving_H_xyz": "H 0.00 0.00 0.00; O -0.59 -1.27 0.39; In -0.99 1.55 0.61; Zn 1.89 0.84 -0.21; Zn 0.97 -2.29 0.01; Zn 0.52 -0.69 -2.54; Zn -2.07 -1.67 -0.91; O 2.08 0.82 1.77; Zn -1.21 -1.97 2.10; O 1.85 -1.87 -1.78; O -2.42 0.89 1.99; O -0.98 -1.75 -2.62; O 2.66 -1.86 0.86; O 0.10 2.76 1.92; O -2.34 2.44 -0.73; O 1.75 2.93 -0.62; O 1.29 0.93 -3.10", "imaginary_wavenumber_cm⁻¹": 1246}, "end": {"hydrogen_is": "a hydroxyl", "hydrogen": [{"nearest_O_Å": 0.986, "next_O_Å": 2.95, "between_those_O_Å": 3.32, "nearest_O's_metals": "Zn at 1.95 Å (4 O), Zn at 1.98 Å (4 O), Zn at 2.09 Å (4 O)", "Bader_charge_e": 0.49}], "trapped_electrons": {"of_the_highest_filled_level": "In with 3 O has 17% (and gains 0.77 e), Zn with 3 O has 8% (and gains 0.21 e)", "closest_of_those_metals": "In–Zn at 3.05 Å, against 3.30 in the perfect film"}}, "end_over_the_start_eV": {"r²SCAN": 0.33, "HSE06": 0.17, "DD-PBE0": 0.17, "HISS": 0.25, "HSE06, relaxed": 0.17}, "barrier_eV": {"r²SCAN": 1.02, "HSE06": 1.0, "DD-PBE0": 1.01, "HISS": 1.17, "HSE06, relaxed": 1.0}, "barrier's_range_across_methods": {"eV": 0.17, "percent_of_their_mean": 16}, "zero-point_change_eV": -0.05, "rates": {"100 °C": {"prefactor_THz": 38.0, "log10_of_the_rate_per_second": {"r²SCAN": -0.3, "HSE06": 0.0, "DD-PBE0": -0.1, "HISS": -2.2, "HSE06, relaxed": 0.0}, "range_in_decades": 2.2, "H's_rate_over_D's": 3.7}, "250 °C": {"prefactor_THz": 14.0, "log10_of_the_rate_per_second": {"r²SCAN": 3.3, "HSE06": 3.5, "DD-PBE0": 3.4, "HISS": 1.9, "HSE06, relaxed": 3.5}, "range_in_decades": 1.6, "H's_rate_over_D's": 2.2}, "400 °C": {"prefactor_THz": 9.4, "log10_of_the_rate_per_second": {"r²SCAN": 5.3, "HSE06": 5.5, "DD-PBE0": 5.4, "HISS": 4.2, "HSE06, relaxed": 5.4}, "range_in_decades": 1.2, "H's_rate_over_D's": 1.8}}}, {"hop": "from H on metal to a hydroxyl", "saddles_on_the_way": 2, "H_moves_Å": [2.83], "film's_change": {"furthest_move": "In by 0.30 Å"}, "saddle": {"its_unstable_mode_moves_most": "H", "hydrogen": [{"nearest_O_Å": 1.583, "its_metals": "In at 1.83 Å (4 O)", "Bader_charge_e": -0.03}], "atoms_within_3.5_Å_of_the_moving_H_xyz": "H 0.00 0.00 0.00; O 1.09 -0.10 1.14; In -1.76 0.52 -0.04; Zn 2.22 0.73 -0.14; O -1.49 -2.01 -0.17; O -0.89 2.00 1.40; Zn 0.19 0.75 2.65; O 1.22 2.23 -1.14; Zn 0.55 2.83 0.55; Zn 0.14 -2.88 -0.55; Zn 0.20 1.74 -2.71; O 1.88 -2.62 0.26; Zn 1.81 -1.77 2.03; Zn -0.22 -1.42 -3.09; O 2.94 0.07 -1.84", "imaginary_wavenumber_cm⁻¹": 1027}, "end": {"hydrogen_is": "a hydroxyl", "hydrogen": [{"nearest_O_Å": 0.974, "next_O_Å": 2.14, "between_those_O_Å": 3.1, "nearest_O's_metals": "Zn at 2.00 Å (4 O), Zn at 2.03 Å (4 O), Zn at 2.15 Å (4 O)", "Bader_charge_e": 0.58}], "trapped_electrons": {"of_the_highest_filled_level": "In with 4 O has 19% (and gains 0.65 e), Zn with 3 O has 15% (and gains 0.34 e)", "closest_of_those_metals": "In–Zn at 2.83 Å, against 3.57 in the perfect film"}}, "end_over_the_start_eV": {"r²SCAN": -0.33, "HSE06": -0.46, "DD-PBE0": -0.45, "HISS": -0.34, "HSE06, relaxed": -0.47}, "barrier_eV": {"r²SCAN": 1.26, "HSE06": 1.29, "DD-PBE0": 1.3, "HISS": 1.45, "HSE06, relaxed": 1.29}, "barrier's_range_across_methods": {"eV": 0.19, "percent_of_their_mean": 14}, "zero-point_change_eV": -0.03, "rates": {"100 °C": {"prefactor_THz": 10.0, "log10_of_the_rate_per_second": {"r²SCAN": -4.0, "HSE06": -4.4, "DD-PBE0": -4.5, "HISS": -6.6, "HSE06, relaxed": -4.4}, "range_in_decades": 2.5, "H's_rate_over_D's": 2.4}, "250 °C": {"prefactor_THz": 5.8, "log10_of_the_rate_per_second": {"r²SCAN": 0.6, "HSE06": 0.4, "DD-PBE0": 0.2, "HISS": -1.2, "HSE06, relaxed": 0.4}, "range_in_decades": 1.8, "H's_rate_over_D's": 1.8}, "400 °C": {"prefactor_THz": 4.6, "log10_of_the_rate_per_second": {"r²SCAN": 3.2, "HSE06": 3.0, "DD-PBE0": 2.9, "HISS": 1.8, "HSE06, relaxed": 3.0}, "range_in_decades": 1.4, "H's_rate_over_D's": 1.6}}}]}], "note_on_the_runs": "A run of rough relaxations has up to four, with the time of all and the steps of the longest.", "run_times": ["rough r²SCAN relaxations of a search, in our DFT code, 16 runs (153 atoms): 270 to 504 s each on 8 vCPUs (AMD EPYC).", "rough r²SCAN bands, with their saddles and descents, in our DFT code, 18 runs (153 atoms): 163 to 1,829 s each on 8 vCPUs (AMD EPYC).", "r²SCAN saddle search and single point, in our DFT code, 3 runs (153 atoms): 181 to 226 s each on 8 vCPUs (AMD EPYC).", "single points in HSE06, DD-PBE0, HISS, with the search for lower states, in our DFT code, 6 runs (153 atoms): 33 to 82 s each on one H200.", "HSE06 saddle search and single point, in our DFT code, 3 runs (153 atoms): 23 to 25 s each on one H200.", "r²SCAN relaxation and single point, in our DFT code, 3 runs (153 atoms): 126 to 203 s each on 8 vCPUs (AMD EPYC).", "HSE06 relaxation and single point, in our DFT code, 3 runs (153 atoms): 18 to 22 s each on one H200.", "the whole cell's rough r²SCAN force constants, by finite differences, in our DFT code, 4 runs (153 atoms): 128 to 143 s each on one H200."]}